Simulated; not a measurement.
{"material": "R3m BaTiO₃(11-20) on Imma NiFe₂O₄(100) [spinel (110)]", "family": "junctions of semiconductors and insulators", "design": {"substrate": "NiFe2O4", "film": "BaTiO3 R3m", "fit": 1}, "method": "One abrupt interface between two stoichiometric slabs in vacuum, at 0 K, with the film strained to the substrate. Indices are on the axes of each space group's standard setting. Each crystal was relaxed beforehand in r²SCAN+rVV10 in VASP. The learned potential PET-MAD ranked its faces and endings, and with D3 chose the arrangement, and but for magnetic metals and some other magnets set the film's thinning and inner displacements and each slab's far face, which DFT holds as they are. r²SCAN+rVV10 in our DFT code (PAW, 480 eV, dipole correction) relaxed up to 6 Å on each side of the interface, and the same atoms of each slab alone, for up to three pairs of endings. The values are those of the pair with the highest work of separation less the cost of its two cuts, which is the potential's less what the bare slabs gain in DFT. Band edges are those of the unstrained bulk crystals in HSE06, plus any spin–orbit shift from r²SCAN in VASP, lined up by the atoms' potentials in each slab's middle, and followed to the interface along any field there.", "check_against_measurements": {"summary": "The valence offsets were compared with published measurements on 103 pairs, whatever face was measured, and the conduction offsets on 40, many of them derived from measured gaps. They were 0.91 and 0.93 eV off (root mean square). Half of the valence offsets were within 0.38 eV, but 19 missed by over 1 eV, and the worst by 3.9 eV. Sorted afterwards, those with a face that is said to be made neutral by a partly filled plane, or with a warning of a field, did no better than predicting no change, and those with a gap of over 6 eV were about 1.2 eV off. The work and the dipole are unchecked. About a fifth of the library was added after this comparison: most of its magnets, ordered alloys and semimetals, every crystal of over 24 atoms, and those with Pr, Nd or a noble gas.", "properties": {"valence offset": {"bar": "missed, with a mean error in a change of 0.92 eV, against a bar of 0.35 and 1.76 for predicting no change", "least_change_taken_as_resolved": "0.95 eV"}, "conduction offset": {"bar": "missed, with a mean error in a change of 0.70 eV, against a bar of 0.35 and 1.42 for predicting no change", "least_change_taken_as_resolved": "0.95 eV"}}}, "warnings": ["HSE06 can miss a magnet's gap by over 1 eV. It makes those of iron(III)'s and chromium(III)'s oxides too wide, and those of manganese(II)'s compounds too narrow.", "NiFe₂O₄ is an ordered cell, which stands for a crystal whose mixed atoms are usually disordered.", "Nothing tests how far the two crystals would react in time, or whether this interface could be grown. Other faces, endings or oxygen contents can give very different values."], "caution": "Some of these results are doubtful; see the notes after them.", "substrate": {"formula": "NiFe2O4", "space_group": "Imma", "lattice_lengths_A": [5.864, 5.865, 8.24], "face": "(100)", "cells_in_the_ending": 1, "outer_planes_before_relaxing": "FeO₂, Ni₂Fe₂O₄ at 1.5 Å, Fe₂O₄ at 3.0 Å (the cut goes through a plane of Fe₂O₄, and leaves it partly filled, with FeO₂)", "on_the_relaxed_bare_face": "each element's outermost atom lies at a depth of 0.0 Å for O, 0.2 Å for Fe and 1.5 Å for Ni", "hse06_gap_eV": 2.51, "r2scan_rvv10_gap_without_spin_orbit_coupling_eV": 0.65, "spin_orbit_coupling_included": false, "bare_ionisation_energy_eV": 6.82, "bare_electron_affinity_eV": 4.3}, "film": {"formula": "BaTiO3", "space_group": "R3m", "lattice_lengths_A": [5.654, 5.654, 6.944], "face": "(11-20)", "cells_in_the_ending": 1, "outer_planes_before_relaxing": "O, BaTiO at 1.4 Å, O₂ at 2.8 Å (the cut goes through a plane of O₂, and leaves it partly filled, with O)", "on_the_relaxed_bare_face": "each element's outermost atom lies at a depth of 0.0 Å for O, 1.0 Å for Ba and 1.2 Å for Ti", "note": "The lattice lengths are the unstrained crystal's, and the bare levels the strained film's.", "hse06_gap_eV": 3.67, "r2scan_rvv10_gap_without_spin_orbit_coupling_eV": 2.6, "spin_orbit_coupling_included": true, "bare_ionisation_energy_eV": 6.95, "bare_electron_affinity_eV": 3.29}, "fit": "2 cells of BaTiO₃(11-20) on 1 of NiFe₂O₄(100), with [1-102] along [010], in 48.3 Å² and 182 atoms; the film is strained by +3.6% and +2.9% in the plane and −0.9% along its normal", "values": {"valence_offset_eV": -1.07, "conduction_offset_eV": 0.08, "work_of_separation_J_per_m2": 2.56, "shortest_distance_across_A": 1.89, "interface_dipole_eV": -0.93, "alignment": "between types I and II, as the two conduction edges are nearly level"}, "standard_errors": {}, "definitions": {"valence_offset_eV": "The film's valence edge less the substrate's.", "conduction_offset_eV": "The film's conduction edge less the substrate's.", "work_of_separation_J_per_m2": "The energy to part the interface into two relaxed slabs, with the film still strained.", "shortest_distance_across_A": "The shortest distance between an atom of the substrate and one of the film.", "interface_dipole_eV": "How far joining raises the film's levels against the substrate's, from where a common vacuum level puts them."}, "search": ["the learned potential PET-MAD, with D3's dispersion, relaxed 32 placings, and has a work of separation of 2.70 J/m² for this one", "NiFe₂O₄ ends, before relaxing and in one cell of its face, in FeO₂, Ni₂Fe₂O₄ at 1.5 Å, Fe₂O₄ at 3.0 Å (the cut goes through a plane of Fe₂O₄, and leaves it partly filled, with FeO₂)", "BaTiO₃ ends, before relaxing and in one cell of its face, in O, BaTiO at 1.4 Å, O₂ at 2.8 Å (the cut goes through a plane of O₂, and leaves it partly filled, with O)", "NiFe₂O₄'s indices are on its ordered cell's axes, and its (100) is the (110) face of its parent spinel", "the potential has no spin, and was given Mg in place of Ni and Ga in place of Fe"], "other_endings": [], "bonding": "shortest distance across 1.89 Å (O–Fe, the film's atom first); contacts within 1.17 times their covalent radii and 0.7 Å of both atoms' shortest: O–Fe 4.1 per nm² at 1.89–1.92 Å, Ti–O 4.1 per nm² at 2.00–2.05 Å, O–Ni 2.1 per nm² at 2.05 Å, Ba–O 4.1 per nm² at 2.73–3.08 Å", "magnetism": ["bulk NiFe₂O₄ is ferrimagnetic, with 1.5 µB on Ni, 4.0 µB on Fe and 3.8 µB on Fe (opposed) and 2.0 µB for each formula unit, which came lowest from 7 collinear starts in VASP's r²SCAN before it was relaxed, by 57 meV for each magnetic atom; longer and non-collinear orders weren't tried, and the real crystal's may differ", "in our DFT code's spheres, which differ from VASP's, its magnetic atoms nearest the interface have 3.6 µB on Fe, against 3.4 µB on Fe at the bare face; inside the slab they have 3.5 to 3.8 µB on Fe and 1.6 µB on Ni", "with spins started as in the bulk, the joined cell has 32.0 µB, and its parts 32.0"], "moments_of_the_structures_atoms_bohr_magnetons": [0.06, 3.33, 0.25, 1.54, 1.54, -3.25, -3.5, 0.04, 0.06, 0.04, 0.06, 0.04, 0.11, 3.68, 3.72, -0.02, 0.1, 1.55, 1.55, -3.53, -3.49, 0.12, 0.06, 0.12, 0.06, 0.04, 0.04, 3.8, 3.8, 0.04, 0.02, 1.55, 1.55, -3.53, -3.53, 0.1, 0.11, 0.1, 0.11, 0.04, 0.04, 3.81, 3.81, 0.04, 0.04, 1.55, 1.55, -3.53, -3.53, 0.11, 0.1, 0.11, 0.1, 0.04, 0.04, 3.81, 3.81, 0.04, 0.04, 1.55, 1.55, -3.53, -3.53, 0.11, 0.1, 0.11, 0.1, 0.04, 0.04, 3.81, 3.81, 0.04, 0.04, 1.55, 1.55, -3.52, -3.53, 0.1, 0.11, 0.1, 0.11, 0.03, 0.05, 3.8, 3.8, 0.04, 0.05, 1.55, 1.55, -3.54, -3.51, 0.13, 0.06, 0.13, 0.07, 0.06, -0.0, 3.76, 3.7, 0.09, 0.05, 1.57, 1.57, -3.5, -3.45, 0.01, 0.15, -0.0, 0.09, 0.2, 3.58, 0.03, 0.0, 0.0, -0.0, 0.0, 0.0, 0.0, 0.0, -0.0, 0.0, -0.0, 0.0, 0.0, -0.0, 0.0, -0.0, -0.0, 0.0, -0.0, 0.0, -0.0, -0.0, 0.0, -0.0, 0.0, -0.0, -0.0, 0.0, -0.0, 0.0, -0.0, -0.0, 0.01, -0.03, 0.15, -0.13, 0.0, 0.0, -0.0, 0.0, 0.0, 0.0, -0.0, 0.0, 0.0, 0.0, 0.0, 0.0, 0.0, 0.0, 0.0, 0.0, 0.0, 0.0, 0.0, 0.0, 0.0, 0.0, 0.0, 0.0, 0.0, 0.0, 0.0, 0.0, 0.0, 0.0, 0.01, 0.0, 0.02, 0.0, 0.07], "structure": {"cell_A": [[5.865, 0.0, 0.0], [0.0, 8.24, 0.0], [0.0, 0.0, 56.0]], "symbols": "O Fe O Ni Ni Fe Fe O O O O O O Fe Fe O O Ni Ni Fe Fe O O O O O O Fe Fe O O Ni Ni Fe Fe O O O O O O Fe Fe O O Ni Ni Fe Fe O O O O O O Fe Fe O O Ni Ni Fe Fe O O O O O O Fe Fe O O Ni Ni Fe Fe O O O O O O Fe Fe O O Ni Ni Fe Fe O O O O O O Fe Fe O O Ni Ni Fe Fe O O O O O Fe O O Ba Ti O O O Ba Ti O O O Ba Ti O O O Ba Ti O O O Ba Ti O O O Ba Ti O O O Ba Ti O O O Ba Ti O O O Ba Ti O O O Ba Ti O O O Ba Ti O O O Ba Ti O O O Ba Ti O O O Ba Ti O O", "substrate_atoms": 112, "positions_from_the_learned_potential_A": [[1.46, 0.15, 6.52], [1.47, 1.89, 6.76], [1.47, 3.67, 6.61], [2.81, 4.22, 8.03], [0.12, 4.22, 8.03], [4.4, 1.18, 8.46], [1.46, 7.28, 8.0], [2.94, 6.17, 8.11], [2.91, 2.11, 8.11], [5.85, 6.17, 8.11], [0.02, 2.11, 8.11], [4.4, 4.18, 9.34], [1.46, 4.0, 9.51], [4.4, 6.18, 9.34], [1.46, 2.09, 9.62], [4.4, 8.12, 9.64], [1.47, 0.17, 9.58], [0.02, 8.2, 11.02], [2.91, 8.2, 11.02], [1.47, 5.12, 11.0], [4.4, 3.23, 10.96], [0.06, 2.06, 11.01], [5.75, 6.16, 11.0], [2.88, 2.06, 11.01], [3.04, 6.16, 11.0], [1.47, 0.07, 12.4], [4.4, 8.17, 12.4], [1.47, 2.06, 12.46], [4.4, 6.18, 12.46], [1.47, 4.05, 12.52], [4.4, 4.19, 12.52], [2.93, 4.12, 13.93], [5.87, 4.12, 13.93], [4.4, 1.01, 13.93], [1.47, 7.23, 13.93], [3.01, 6.16, 13.93], [2.85, 2.08, 13.93], [5.79, 6.16, 13.93], [0.08, 2.08, 13.93], [4.4, 4.19, 15.34], [1.47, 4.05, 15.34], [4.4, 6.18, 15.39], [1.47, 2.06, 15.39], [4.4, 8.17, 15.45], [1.47, 0.07, 15.45], [0.0, 0.0, 16.86], [2.93, 0.0, 16.86], [1.47, 5.13, 16.86], [4.4, 3.11, 16.86], [0.08, 2.04, 16.86], [5.79, 6.2, 16.86], [2.85, 2.04, 16.86], [3.01, 6.2, 16.86], [1.47, 0.07, 18.27], [4.4, 8.17, 18.27], [1.47, 2.06, 18.33], [4.4, 6.18, 18.33], [1.47, 4.05, 18.38], [4.4, 4.19, 18.38], [2.93, 4.12, 19.79], [0.0, 4.12, 19.79], [4.4, 1.01, 19.79], [1.47, 7.23, 19.79], [3.01, 6.16, 19.79], [2.85, 2.08, 19.79], [5.79, 6.16, 19.79], [0.08, 2.08, 19.79], [4.4, 4.19, 21.2], [1.47, 4.05, 21.2], [4.4, 6.18, 21.26], [1.47, 2.06, 21.26], [4.4, 8.17, 21.32], [1.47, 0.07, 21.32], [0.0, 0.0, 22.72], [2.93, 0.0, 22.72], [1.47, 5.13, 22.72], [4.4, 3.11, 22.72], [0.08, 2.04, 22.72], [5.79, 6.2, 22.72], [2.85, 2.04, 22.72], [3.01, 6.2, 22.72], [1.47, 0.07, 24.13], [4.4, 8.17, 24.13], [1.47, 2.06, 24.19], [4.4, 6.18, 24.19], [1.47, 4.05, 24.25], [4.4, 4.19, 24.25], [2.93, 4.11, 25.64], [0.01, 4.11, 25.65], [4.4, 0.98, 25.66], [1.46, 7.3, 25.67], [3.0, 6.18, 25.65], [2.84, 2.05, 25.68], [5.78, 6.19, 25.63], [0.1, 2.05, 25.65], [4.39, 4.29, 27.05], [1.49, 4.02, 27.08], [4.4, 6.22, 27.03], [1.48, 2.06, 27.24], [4.36, 8.12, 27.19], [1.47, 0.07, 27.23], [5.84, 0.09, 28.57], [2.9, 0.0, 28.65], [1.49, 5.03, 28.58], [4.41, 3.08, 28.46], [0.02, 2.05, 28.46], [5.86, 6.21, 28.46], [2.9, 2.02, 28.6], [3.01, 6.16, 28.7], [4.35, 7.97, 30.09], [4.64, 6.01, 29.82], [4.32, 4.13, 30.06], [1.13, 4.11, 49.48], [2.55, 6.23, 48.45], [5.76, 4.22, 48.27], [5.38, 6.1, 48.33], [1.0, 4.11, 46.84], [3.84, 4.09, 47.05], [5.51, 6.24, 45.53], [2.68, 4.25, 45.59], [2.53, 6.09, 45.59], [3.93, 4.11, 44.19], [0.99, 4.11, 44.15], [2.6, 6.23, 42.76], [5.62, 4.24, 42.76], [5.46, 6.09, 42.76], [1.0, 4.11, 41.38], [3.93, 4.11, 41.35], [5.53, 6.23, 39.96], [2.68, 4.24, 39.96], [2.53, 6.09, 39.96], [3.93, 4.11, 38.58], [0.99, 4.11, 38.54], [2.6, 6.23, 37.16], [5.62, 4.24, 37.16], [5.46, 6.09, 37.16], [1.0, 4.09, 35.79], [3.95, 4.07, 35.73], [5.5, 6.23, 34.35], [2.72, 4.19, 34.35], [2.54, 6.05, 34.35], [3.95, 4.05, 32.96], [1.05, 4.09, 32.95], [2.41, 6.28, 31.73], [5.72, 4.04, 31.55], [5.4, 6.04, 31.56], [1.2, 4.28, 30.26], [1.13, 8.23, 49.48], [2.55, 2.11, 48.45], [5.76, 0.1, 48.27], [5.38, 1.98, 48.33], [1.0, 8.23, 46.84], [3.84, 8.21, 47.05], [5.51, 2.12, 45.53], [2.68, 0.13, 45.59], [2.53, 1.97, 45.59], [3.93, 8.23, 44.19], [0.99, 8.23, 44.15], [2.6, 2.11, 42.76], [5.62, 0.12, 42.76], [5.46, 1.97, 42.76], [1.0, 8.23, 41.38], [3.93, 8.23, 41.35], [5.53, 2.11, 39.96], [2.68, 0.12, 39.96], [2.53, 1.97, 39.96], [3.93, 8.23, 38.58], [0.99, 8.23, 38.54], [2.6, 2.11, 37.16], [5.62, 0.12, 37.16], [5.46, 1.97, 37.16], [1.0, 8.22, 35.79], [3.93, 8.23, 35.71], [5.55, 2.09, 34.38], [2.68, 0.18, 34.33], [2.5, 2.0, 34.35], [3.9, 0.05, 32.94], [0.98, 8.19, 32.97], [2.67, 2.16, 31.33], [5.69, 0.2, 31.5], [5.54, 2.06, 31.59], [1.17, 0.01, 30.27]], "relaxed_positions_A": [[1.46, 0.15, 6.52], [1.47, 1.89, 6.76], [1.47, 3.67, 6.61], [2.81, 4.22, 8.03], [0.12, 4.22, 8.03], [4.4, 1.18, 8.46], [1.46, 7.28, 8.0], [2.94, 6.17, 8.11], [2.91, 2.11, 8.11], [5.85, 6.17, 8.11], [0.02, 2.11, 8.11], [4.4, 4.18, 9.34], [1.46, 4.0, 9.51], [4.4, 6.18, 9.34], [1.46, 2.09, 9.62], [4.4, 8.12, 9.64], [1.47, 0.17, 9.58], [0.02, 8.2, 11.02], [2.91, 8.2, 11.02], [1.47, 5.12, 11.0], [4.4, 3.23, 10.96], [0.06, 2.06, 11.01], [5.75, 6.16, 11.0], [2.88, 2.06, 11.01], [3.04, 6.16, 11.0], [1.47, 0.07, 12.4], [4.4, 8.17, 12.4], [1.47, 2.06, 12.46], [4.4, 6.18, 12.46], [1.47, 4.05, 12.52], [4.4, 4.19, 12.52], [2.93, 4.12, 13.93], [5.87, 4.12, 13.93], [4.4, 1.01, 13.93], [1.47, 7.23, 13.93], [3.01, 6.16, 13.93], [2.85, 2.08, 13.93], [5.79, 6.16, 13.93], [0.08, 2.08, 13.93], [4.4, 4.19, 15.34], [1.47, 4.05, 15.34], [4.4, 6.18, 15.39], [1.47, 2.06, 15.39], [4.4, 8.17, 15.45], [1.47, 0.07, 15.45], [0.0, 0.0, 16.86], [2.93, 0.0, 16.86], [1.47, 5.13, 16.86], [4.4, 3.11, 16.86], [0.08, 2.04, 16.86], [5.79, 6.2, 16.86], [2.85, 2.04, 16.86], [3.01, 6.2, 16.86], [1.47, 0.07, 18.27], [4.4, 8.17, 18.27], [1.47, 2.06, 18.33], [4.4, 6.18, 18.33], [1.47, 4.05, 18.38], [4.4, 4.19, 18.38], [2.93, 4.12, 19.79], [0.0, 4.12, 19.79], [4.4, 1.01, 19.79], [1.47, 7.23, 19.79], [3.01, 6.16, 19.79], [2.85, 2.08, 19.79], [5.79, 6.16, 19.79], [0.08, 2.08, 19.79], [4.4, 4.19, 21.2], [1.47, 4.05, 21.2], [4.4, 6.18, 21.26], [1.47, 2.06, 21.26], [4.4, 8.17, 21.32], [1.47, 0.07, 21.32], [0.0, 0.0, 22.72], [2.93, 0.0, 22.72], [1.47, 5.13, 22.72], [4.4, 3.11, 22.72], [0.08, 2.04, 22.72], [5.79, 6.2, 22.72], [2.85, 2.04, 22.72], [3.01, 6.2, 22.72], [1.47, 0.07, 24.13], [4.4, 8.17, 24.13], [1.47, 2.06, 24.19], [4.4, 6.18, 24.19], [1.47, 4.05, 24.25], [4.4, 4.19, 24.25], [2.93, 4.1, 25.64], [0.01, 4.11, 25.65], [4.4, 1.02, 25.67], [1.45, 7.26, 25.67], [2.98, 6.16, 25.65], [2.85, 2.07, 25.66], [5.79, 6.17, 25.64], [0.09, 2.07, 25.64], [4.39, 4.23, 27.04], [1.49, 4.03, 27.07], [4.37, 6.2, 27.03], [1.47, 2.05, 27.27], [4.36, 8.15, 27.2], [1.47, 0.05, 27.23], [5.84, 0.04, 28.59], [2.89, -0.01, 28.65], [1.51, 5.04, 28.59], [4.4, 3.06, 28.51], [0.0, 2.01, 28.47], [5.9, 6.2, 28.45], [2.89, 1.99, 28.61], [3.02, 6.17, 28.69], [4.32, 8.02, 30.11], [4.66, 6.04, 29.82], [4.31, 4.15, 30.08], [1.13, 4.11, 49.48], [2.56, 6.23, 48.44], [5.76, 4.23, 48.26], [5.38, 6.11, 48.32], [1.0, 4.11, 46.84], [3.84, 4.09, 47.04], [5.51, 6.24, 45.52], [2.68, 4.26, 45.59], [2.53, 6.1, 45.59], [3.93, 4.11, 44.18], [1.0, 4.11, 44.14], [2.6, 6.23, 42.76], [5.62, 4.24, 42.76], [5.47, 6.09, 42.76], [1.0, 4.11, 41.38], [3.93, 4.11, 41.34], [5.53, 6.23, 39.95], [2.69, 4.24, 39.95], [2.53, 6.09, 39.95], [3.93, 4.11, 38.57], [1.0, 4.11, 38.54], [2.6, 6.23, 37.15], [5.62, 4.24, 37.15], [5.47, 6.09, 37.15], [1.01, 4.1, 35.78], [3.96, 4.08, 35.73], [5.51, 6.24, 34.36], [2.72, 4.2, 34.34], [2.55, 6.06, 34.35], [3.96, 4.07, 32.95], [1.06, 4.09, 32.97], [2.42, 6.28, 31.7], [5.7, 4.06, 31.59], [5.44, 6.06, 31.58], [1.19, 4.26, 30.29], [1.13, 8.23, 49.48], [2.56, 2.11, 48.44], [5.76, 0.11, 48.26], [5.38, 1.99, 48.32], [1.0, 8.23, 46.84], [3.84, 8.21, 47.04], [5.51, 2.12, 45.52], [2.68, 0.14, 45.59], [2.53, 1.98, 45.59], [3.93, 8.23, 44.18], [1.0, 8.23, 44.14], [2.6, 2.11, 42.76], [5.62, 0.12, 42.76], [5.47, 1.97, 42.76], [1.0, 8.23, 41.38], [3.93, 8.23, 41.34], [5.53, 2.11, 39.95], [2.69, 0.12, 39.95], [2.53, 1.97, 39.95], [3.93, 8.23, 38.57], [1.0, 8.23, 38.54], [2.6, 2.11, 37.15], [5.62, 0.12, 37.15], [5.47, 1.97, 37.15], [1.0, 8.22, 35.78], [3.94, 8.23, 35.71], [5.55, 2.09, 34.39], [2.69, 0.18, 34.32], [2.51, 2.01, 34.35], [3.91, 0.04, 32.94], [1.0, 8.21, 32.96], [2.66, 2.14, 31.32], [5.69, 0.21, 31.5], [5.54, 2.06, 31.6], [1.18, 0.01, 30.25]], "largest_force_eV_per_A": 0.066}, "notes_on_the_results": {"warnings": ["NiFe₂O₄'s bare levels, and so the dipole, are those of its partly filled plane, and may be far from a real surface's. So may the line-up, where the crystals hardly bond.", "The slab of BaTiO₃ carries a field, by which its levels are put 0.14 eV lower at the interface than in its middle. The values are less sure for that.", "In the slab of BaTiO₃, the elements' potentials have shifted from the bulk's by amounts that differ by 0.51 eV, and their mean places its edges.", "BaTiO₃'s bare levels, and so the dipole, are those of its partly filled plane, and may be far from a real surface's. So may the line-up, where the crystals hardly bond."]}, "run_times": ["structure search with the learned potential PET-MAD and D3 (182 atoms): 522 s on 16 vCPUs (AMD EPYC).", "r²SCAN+rVV10 potentials and edges of a bulk crystal in our DFT code, 2 runs (5 to 14 atoms): 8 to 14 s each on 16 vCPUs (AMD EPYC, Intel Xeon).", "HSE06 band edges of a bulk crystal in our DFT code, 2 runs (5 to 14 atoms): 6 to 34 s each on 16 vCPUs (AMD EPYC).", "r²SCAN+rVV10 relaxation of a slab in our DFT code, 3 runs (70 to 182 atoms): 110 to 1,174 s each on 16 vCPUs (Intel Xeon).", "r²SCAN+rVV10 single point of a slab in our DFT code (182 atoms): 883 s on 60 vCPUs (Intel Xeon).", "r²SCAN+rVV10 single point of a slab in our DFT code, 2 runs (70 to 112 atoms): 53 to 298 s each on 16 vCPUs (Intel Xeon)."]}